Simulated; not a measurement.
{"material": "P6₃/mmc BaAgP(0001) on R-3m NaLuS₂(0001)", "family": "junctions of semiconductors and insulators", "design": {"substrate": "NaLuS2", "film": "BaAgP", "fit": 1}, "method": "One abrupt interface between two stoichiometric slabs in vacuum, at 0 K, with the film strained to the substrate. Indices are on the axes of each space group's standard setting. Each crystal was relaxed beforehand in r²SCAN+rVV10 in VASP. The learned potential PET-MAD ranked its faces and endings, and with D3 chose the arrangement, and but for magnetic metals and some other magnets set the film's thinning and inner displacements and each slab's far face, which DFT holds as they are. r²SCAN+rVV10 in our DFT code (PAW, 480 eV, dipole correction) relaxed up to 6 Å on each side of the interface, and the same atoms of each slab alone, for up to three pairs of endings. The values are those of the pair with the highest work of separation less the cost of its two cuts, which is the potential's less what the bare slabs gain in DFT. Band edges are those of the unstrained bulk crystals in HSE06, plus any spin–orbit shift from r²SCAN in VASP, lined up by the atoms' potentials in each slab's middle, and followed to the interface along any field there.", "check_against_measurements": {"summary": "The valence offsets were compared with published measurements on 103 pairs, whatever face was measured, and the conduction offsets on 40, many of them derived from measured gaps. They were 0.91 and 0.93 eV off (root mean square). Half of the valence offsets were within 0.38 eV, but 19 missed by over 1 eV, and the worst by 3.9 eV. Sorted afterwards, those with a face that is said to be made neutral by a partly filled plane, or with a warning of a field, did no better than predicting no change, and those with a gap of over 6 eV were about 1.2 eV off. The work and the dipole are unchecked. About a fifth of the library was added after this comparison: most of its magnets, ordered alloys and semimetals, every crystal of over 24 atoms, and those with Pr, Nd or a noble gas.", "properties": {"valence offset": {"bar": "missed, with a mean error in a change of 0.92 eV, against a bar of 0.35 and 1.76 for predicting no change", "least_change_taken_as_resolved": "0.95 eV"}, "conduction offset": {"bar": "missed, with a mean error in a change of 0.70 eV, against a bar of 0.35 and 1.42 for predicting no change", "least_change_taken_as_resolved": "0.95 eV"}}}, "known_limit": "Where our DFT code holds a lanthanide's 4f shell in the core, it uses pslibrary's PAW files with an added f projector. That projector was set by agreement with VASP, so a repeat in VASP isn't wholly independent.", "warnings": ["The 4f electrons of Lu are held in the core, as for a trivalent atom, by pslibrary's PAW files with an added f projector that was set by agreement with VASP.", "Nothing tests how far the two crystals would react in time, or whether this interface could be grown. Other faces, endings or oxygen contents can give very different values."], "caution": "Some of these results are doubtful; see the notes after them.", "substrate": {"formula": "NaLuS2", "space_group": "R-3m", "lattice_lengths_A": [3.865, 3.865, 19.616], "face": "(0001)", "cells_in_the_ending": 2, "outer_planes_before_relaxing": "Na, S₂ at 1.8 Å", "on_the_relaxed_bare_face": "each element's outermost atom lies at a depth of 0.0 Å for Na, 1.4 Å for S and 2.9 Å for Lu", "hse06_gap_eV": 3.25, "r2scan_rvv10_gap_without_spin_orbit_coupling_eV": 2.73, "spin_orbit_coupling_included": true, "bare_ionisation_energy_eV": 3.43, "bare_electron_affinity_eV": 0.18}, "film": {"formula": "BaAgP", "space_group": "P6_3/mmc", "lattice_lengths_A": [4.484, 4.484, 8.865], "face": "(0001)", "cells_in_the_ending": 2, "outer_planes_before_relaxing": "Ba, Ag₂P₂ at 2.2 Å", "on_the_relaxed_bare_face": "each element's outermost atom lies at a depth of 0.0 Å for Ba, 1.6 Å for Ag and 1.7 Å for P", "note": "The lattice lengths are the unstrained crystal's, and the bare levels the strained film's.", "hse06_gap_eV": 0.73, "r2scan_rvv10_gap_without_spin_orbit_coupling_eV": 0.39, "spin_orbit_coupling_included": true, "bare_ionisation_energy_eV": 1.58, "bare_electron_affinity_eV": 0.84}, "fit": "6 cells of BaAgP(0001) on 8 of NaLuS₂(0001), with [1-100] along [1-210], in 103.5 Å² and 186 atoms; the film is strained by −0.5% and −0.5% in the plane and +0.4% along its normal", "values": {"valence_offset_eV": 2.64, "conduction_offset_eV": 0.13, "work_of_separation_J_per_m2": 1.26, "shortest_distance_across_A": 2.8, "interface_dipole_eV": 0.79, "alignment": "between types I and II, as the two conduction edges are nearly level"}, "standard_errors": {}, "definitions": {"valence_offset_eV": "The film's valence edge less the substrate's.", "conduction_offset_eV": "The film's conduction edge less the substrate's.", "work_of_separation_J_per_m2": "The energy to part the interface into two relaxed slabs, with the film still strained.", "shortest_distance_across_A": "The shortest distance between an atom of the substrate and one of the film.", "interface_dipole_eV": "How far joining raises the film's levels against the substrate's, from where a common vacuum level puts them."}, "search": ["the learned potential PET-MAD, with D3's dispersion, relaxed 32 placings, and has a work of separation of 1.34 J/m² for this one", "NaLuS₂(0001) is made neutral by a partly filled outer plane, and ends, before relaxing and in 2 cells of its face, in Na, S₂ at 1.8 Å", "BaAgP(0001) is made neutral by a partly filled outer plane, and ends, before relaxing and in 2 cells of its face, in Ba, Ag₂P₂ at 2.2 Å"], "other_endings": [], "bonding": "shortest distance across 2.80 Å (P–Na, the film's atom first); contacts within 1.17 times their covalent radii and 0.7 Å of both atoms' shortest: P–Na 4.8 per nm² at 2.80–3.12 Å, Ag–Na 7.7 per nm² at 2.83–3.54 Å, Ba–S 8.7 per nm² at 2.94–3.69 Å", "structure": {"cell_A": [[-7.73, 0.0, 0.0], [0.0, -13.388, 0.0], [0.0, 0.0, 56.0]], "symbols": "Na S S Lu Lu S S Na Na S S Lu Lu S S Na Na S S Lu Lu S S Na Na S S Lu Lu S S Na Na S S Lu Lu S S Na Na S S Lu Lu S S Na Na S S Lu Lu S S Na Na S S Lu Lu S S Na Na S S Lu Lu S S Na Na S S Lu Lu S S Na Na S S Lu Lu S S Na Na S S Lu Lu S S Na Ba Ag P Ag P Ba Ba Ag P Ag P Ba Ba Ag P Ag P Ba Ba Ag P Ag P Ba Ba Ag P Ag P Ba Ba Ag P Ag P Ba Ba Ag P Ag P Ba Ba Ag P Ag P Ba Ba Ag P Ag P Ba Ba Ag P Ag P Ba Ba Ag P Ag P Ba Ba Ag P Ag P Ba Ba Ag P Ag P Ba Ba Ag P Ag P Ba Ba Ag P Ag P Ba", "substrate_atoms": 96, "positions_from_the_learned_potential_A": [[-5.82, -10.06, 7.25], [-0.01, -11.16, 8.66], [-5.79, -7.81, 8.62], [-3.85, -8.92, 10.12], [-0.02, -8.94, 10.15], [-5.79, -10.03, 11.62], [-1.95, -10.05, 11.62], [-5.8, -7.81, 13.4], [-7.73, -11.16, 13.4], [-7.73, -8.93, 15.19], [-3.86, -8.93, 15.19], [-1.93, -10.04, 16.67], [-5.8, -10.04, 16.67], [-5.8, -7.81, 18.14], [-7.73, -11.16, 18.14], [-3.86, -8.93, 19.94], [-7.73, -8.93, 19.94], [-5.77, -10.05, 21.76], [-1.95, -10.07, 21.75], [-7.72, -11.16, 23.2], [-5.73, -7.76, 23.19], [-3.79, -8.89, 24.78], [-7.61, -8.88, 24.61], [-5.66, -10.01, 26.42], [-0.03, -6.71, 7.25], [-1.94, -7.81, 8.66], [-7.73, -4.46, 8.62], [-5.78, -5.57, 10.12], [-1.96, -5.59, 10.15], [-7.72, -6.69, 11.62], [-3.88, -6.7, 11.62], [-7.73, -4.46, 13.4], [-1.93, -7.81, 13.4], [-1.93, -5.58, 15.19], [-5.8, -5.58, 15.19], [-3.86, -6.69, 16.67], [-7.73, -6.69, 16.67], [-7.73, -4.46, 18.14], [-1.93, -7.81, 18.14], [-5.8, -5.58, 19.94], [-1.93, -5.58, 19.94], [-7.7, -6.71, 21.69], [-3.84, -6.66, 21.72], [-1.91, -7.79, 23.17], [-0.01, -4.49, 23.15], [-5.83, -5.57, 24.74], [-1.98, -5.62, 24.62], [-4.39, -6.87, 26.99], [-3.89, -0.01, 7.25], [-5.8, -1.12, 8.66], [-3.86, -11.15, 8.62], [-1.92, -12.27, 10.12], [-5.82, -12.28, 10.15], [-3.85, -13.38, 11.62], [-0.01, -0.01, 11.62], [-3.86, -11.16, 13.4], [-5.8, -1.12, 13.4], [-5.8, -12.27, 15.19], [-1.93, -12.27, 15.19], [-7.73, -0.0, 16.67], [-3.86, -0.0, 16.67], [-3.86, -11.16, 18.14], [-5.8, -1.12, 18.14], [-1.93, -12.27, 19.94], [-5.8, -12.27, 19.94], [-3.88, -13.38, 21.8], [-0.01, -0.01, 21.78], [-5.81, -1.14, 23.28], [-3.87, -11.15, 23.25], [-1.95, -12.23, 24.8], [-5.87, -12.26, 24.79], [-4.12, -13.13, 26.61], [-1.96, -3.36, 7.25], [-3.87, -4.46, 8.66], [-1.93, -1.11, 8.62], [-7.72, -2.22, 10.12], [-3.89, -2.24, 10.15], [-1.92, -3.34, 11.62], [-5.81, -3.35, 11.62], [-1.93, -1.12, 13.4], [-3.86, -4.46, 13.4], [-3.86, -2.23, 15.19], [-7.73, -2.23, 15.19], [-5.8, -3.35, 16.67], [-1.93, -3.35, 16.67], [-1.93, -1.12, 18.14], [-3.86, -4.46, 18.14], [-7.73, -2.23, 19.94], [-3.86, -2.23, 19.94], [-1.96, -3.32, 21.75], [-5.8, -3.33, 21.75], [-3.89, -4.43, 23.28], [-1.96, -1.14, 23.25], [-0.01, -2.35, 24.72], [-3.87, -2.18, 24.79], [-4.4, -2.99, 27.36], [-4.34, -7.28, 48.75], [-3.03, -9.51, 46.83], [-5.72, -9.51, 47.06], [-7.17, -7.28, 47.09], [-1.9, -7.28, 46.68], [-4.47, -7.28, 44.67], [-0.52, -9.51, 44.69], [-5.72, -9.51, 42.45], [-3.14, -9.51, 42.45], [-1.86, -7.28, 42.45], [-7.01, -7.28, 42.45], [-4.43, -7.28, 40.23], [-0.57, -9.51, 40.23], [-3.14, -9.51, 38.0], [-5.72, -9.51, 38.0], [-7.01, -7.28, 38.0], [-1.86, -7.28, 38.0], [-4.43, -7.28, 35.78], [-0.57, -9.51, 35.78], [-5.72, -9.51, 33.55], [-3.14, -9.51, 33.55], [-1.86, -7.28, 33.55], [-7.01, -7.28, 33.55], [-4.46, -7.25, 31.3], [-0.61, -9.5, 31.29], [-3.36, -9.51, 29.19], [-5.82, -9.48, 29.18], [-7.03, -7.32, 28.97], [-1.89, -7.27, 29.07], [-1.48, -9.65, 26.9], [-4.34, -11.74, 48.75], [-3.03, -0.59, 46.83], [-5.72, -0.59, 47.06], [-7.17, -11.74, 47.09], [-1.9, -11.74, 46.68], [-4.47, -11.74, 44.67], [-0.52, -0.59, 44.69], [-5.72, -0.58, 42.45], [-3.14, -0.58, 42.45], [-1.86, -11.74, 42.45], [-7.01, -11.74, 42.45], [-4.43, -11.74, 40.23], [-0.57, -0.58, 40.23], [-3.14, -0.58, 38.0], [-5.72, -0.58, 38.0], [-7.01, -11.74, 38.0], [-1.86, -11.74, 38.0], [-4.43, -11.74, 35.78], [-0.57, -0.58, 35.78], [-5.72, -0.58, 33.55], [-3.14, -0.58, 33.55], [-1.86, -11.74, 33.55], [-7.01, -11.74, 33.55], [-4.45, -11.77, 31.31], [-0.55, -0.57, 31.33], [-3.12, -0.62, 29.12], [-5.67, -0.57, 29.13], [-6.97, -11.67, 29.05], [-1.88, -11.78, 29.23], [-0.4, -0.47, 27.04], [-4.34, -2.81, 48.75], [-3.03, -5.05, 46.83], [-5.72, -5.05, 47.06], [-7.17, -2.82, 47.09], [-1.9, -2.82, 46.68], [-4.47, -2.82, 44.67], [-0.52, -5.05, 44.69], [-5.72, -5.05, 42.45], [-3.14, -5.05, 42.45], [-1.86, -2.81, 42.45], [-7.01, -2.81, 42.45], [-4.43, -2.81, 40.23], [-0.57, -5.05, 40.23], [-3.14, -5.05, 38.0], [-5.72, -5.05, 38.0], [-7.01, -2.81, 38.0], [-1.86, -2.81, 38.0], [-4.43, -2.81, 35.78], [-0.57, -5.05, 35.78], [-5.72, -5.05, 33.55], [-3.14, -5.05, 33.55], [-1.86, -2.81, 33.55], [-7.01, -2.81, 33.55], [-4.39, -2.83, 31.33], [-0.57, -5.07, 31.3], [-3.13, -5.05, 29.06], [-5.69, -5.06, 29.2], [-6.91, -2.79, 29.16], [-1.81, -2.81, 29.11], [-0.38, -4.92, 27.02]], "relaxed_positions_A": [[-5.82, -10.06, 7.25], [-0.01, -11.16, 8.66], [-5.79, -7.81, 8.62], [-3.85, -8.92, 10.12], [-0.02, -8.94, 10.15], [-5.79, -10.03, 11.62], [-1.95, -10.05, 11.62], [-5.8, -7.81, 13.4], [-7.73, -11.16, 13.4], [-7.73, -8.93, 15.19], [-3.86, -8.93, 15.19], [-1.93, -10.04, 16.67], [-5.8, -10.04, 16.67], [-5.8, -7.81, 18.14], [-7.73, -11.16, 18.14], [-3.86, -8.93, 19.94], [-7.73, -8.93, 19.94], [-5.77, -10.05, 21.74], [-1.94, -10.06, 21.73], [-7.72, -11.16, 23.19], [-5.73, -7.76, 23.18], [-3.78, -8.9, 24.72], [-7.62, -8.89, 24.56], [-5.63, -10.01, 26.38], [-0.03, -6.71, 7.25], [-1.94, -7.81, 8.66], [-7.73, -4.46, 8.62], [-5.78, -5.57, 10.12], [-1.96, -5.59, 10.15], [-7.72, -6.69, 11.62], [-3.88, -6.7, 11.62], [-7.73, -4.46, 13.4], [-1.93, -7.81, 13.4], [-1.93, -5.58, 15.19], [-5.8, -5.58, 15.19], [-3.86, -6.69, 16.67], [-7.73, -6.69, 16.67], [-7.73, -4.46, 18.14], [-1.93, -7.81, 18.14], [-5.8, -5.58, 19.94], [-1.93, -5.58, 19.94], [-7.69, -6.71, 21.68], [-3.84, -6.67, 21.71], [-1.9, -7.8, 23.15], [-0.0, -4.49, 23.14], [-5.83, -5.58, 24.7], [-1.97, -5.62, 24.58], [-4.39, -6.86, 27.04], [-3.89, -0.01, 7.25], [-5.8, -1.12, 8.66], [-3.86, -11.15, 8.62], [-1.92, -12.27, 10.12], [-5.82, -12.28, 10.15], [-3.85, -13.38, 11.62], [-0.01, -0.01, 11.62], [-3.86, -11.16, 13.4], [-5.8, -1.12, 13.4], [-5.8, -12.27, 15.19], [-1.93, -12.27, 15.19], [-7.73, 0.0, 16.67], [-3.86, 0.0, 16.67], [-3.86, -11.16, 18.14], [-5.8, -1.12, 18.14], [-1.93, -12.27, 19.94], [-5.8, -12.27, 19.94], [-3.87, -13.38, 21.79], [-0.0, -0.01, 21.77], [-5.8, -1.14, 23.27], [-3.86, -11.15, 23.24], [-1.94, -12.23, 24.75], [-5.85, -12.26, 24.74], [-4.13, -13.05, 26.66], [-1.96, -3.36, 7.25], [-3.87, -4.46, 8.66], [-1.93, -1.11, 8.62], [-7.72, -2.22, 10.12], [-3.89, -2.24, 10.15], [-1.92, -3.34, 11.62], [-5.81, -3.35, 11.62], [-1.93, -1.12, 13.4], [-3.86, -4.46, 13.4], [-3.86, -2.23, 15.19], [-7.73, -2.23, 15.19], [-5.8, -3.35, 16.67], [-1.93, -3.35, 16.67], [-1.93, -1.12, 18.14], [-3.86, -4.46, 18.14], [-7.73, -2.23, 19.94], [-3.86, -2.23, 19.94], [-1.96, -3.33, 21.74], [-5.79, -3.33, 21.74], [-3.89, -4.43, 23.28], [-1.95, -1.14, 23.24], [-0.01, -2.33, 24.68], [-3.86, -2.18, 24.76], [-4.41, -2.96, 27.38], [-4.37, -7.29, 48.76], [-3.06, -9.52, 46.84], [-5.75, -9.52, 47.07], [-7.2, -7.29, 47.11], [-1.93, -7.29, 46.7], [-4.5, -7.29, 44.68], [-0.55, -9.52, 44.71], [-5.75, -9.52, 42.47], [-3.17, -9.52, 42.47], [-1.89, -7.29, 42.47], [-7.04, -7.29, 42.47], [-4.46, -7.29, 40.24], [-0.6, -9.52, 40.24], [-3.17, -9.52, 38.02], [-5.75, -9.52, 38.02], [-7.04, -7.29, 38.02], [-1.89, -7.29, 38.02], [-4.46, -7.29, 35.79], [-0.6, -9.52, 35.79], [-5.75, -9.52, 33.56], [-3.17, -9.52, 33.56], [-1.89, -7.29, 33.56], [-7.04, -7.29, 33.56], [-4.48, -7.27, 31.33], [-0.64, -9.51, 31.31], [-3.42, -9.53, 29.17], [-5.88, -9.48, 29.12], [-7.04, -7.29, 28.99], [-1.93, -7.27, 29.08], [-1.39, -9.63, 26.98], [-4.37, -11.75, 48.76], [-3.06, -0.6, 46.84], [-5.75, -0.6, 47.07], [-7.2, -11.75, 47.11], [-1.93, -11.75, 46.7], [-4.5, -11.75, 44.68], [-0.55, -0.6, 44.71], [-5.75, -0.59, 42.47], [-3.17, -0.59, 42.47], [-1.89, -11.75, 42.47], [-7.04, -11.75, 42.47], [-4.46, -11.75, 40.24], [-0.6, -0.59, 40.24], [-3.17, -0.59, 38.02], [-5.75, -0.59, 38.02], [-7.04, -11.75, 38.02], [-1.89, -11.75, 38.02], [-4.46, -11.75, 35.79], [-0.6, -0.59, 35.79], [-5.75, -0.59, 33.56], [-3.17, -0.59, 33.56], [-1.89, -11.75, 33.56], [-7.04, -11.75, 33.56], [-4.48, -11.77, 31.33], [-0.57, -0.58, 31.36], [-3.15, -0.64, 29.13], [-5.7, -0.58, 29.12], [-6.98, -11.7, 29.04], [-1.92, -11.78, 29.21], [-0.47, -0.51, 27.07], [-4.37, -2.82, 48.76], [-3.06, -5.06, 46.84], [-5.75, -5.06, 47.07], [-7.2, -2.83, 47.11], [-1.93, -2.83, 46.7], [-4.5, -2.83, 44.68], [-0.55, -5.06, 44.71], [-5.75, -5.06, 42.47], [-3.17, -5.06, 42.47], [-1.89, -2.82, 42.47], [-7.04, -2.82, 42.47], [-4.46, -2.82, 40.24], [-0.6, -5.06, 40.24], [-3.17, -5.06, 38.02], [-5.75, -5.06, 38.02], [-7.04, -2.82, 38.02], [-1.89, -2.82, 38.02], [-4.46, -2.82, 35.79], [-0.6, -5.06, 35.79], [-5.75, -5.06, 33.56], [-3.17, -5.06, 33.56], [-1.89, -2.82, 33.56], [-7.04, -2.82, 33.56], [-4.42, -2.84, 31.36], [-0.59, -5.07, 31.33], [-3.15, -5.04, 29.07], [-5.71, -5.06, 29.2], [-6.92, -2.8, 29.15], [-1.84, -2.82, 29.1], [-0.4, -4.94, 27.04]], "largest_force_eV_per_A": 0.037}, "notes_on_the_results": {"warnings": ["NaLuS₂'s bare levels, and so the dipole, are those of its partly filled plane, and may be far from a real surface's. So may the line-up, where the crystals hardly bond.", "Alone, the slab of BaAgP has states deep in its gap, as a face that isn't fully reconstructed does. Its bare levels, the dipole and the work may therefore be far from a real surface's, and so may the line-up where the crystals hardly bond.", "The joined cell has rearranged, moving an atom of Na in NaLuS₂ by 3.4 Å, and another search could end elsewhere.", "The crystals have begun to react or mix, and the values include that. These atoms have lost at least half of their shortest bonds to their own crystal, and are bonded to the other: 1 Na of NaLuS₂ (from S to Ag).", "Alone, the slab of NaLuS₂ has rearranged, moving an atom of Na by 3.8 Å. Its bare levels are that slab's, and the work is measured against it."]}, "run_times": ["structure search with the learned potential PET-MAD and D3 (186 atoms): 251 s on 16 vCPUs (Intel Xeon).", "r²SCAN+rVV10 potentials and edges of a bulk crystal in our DFT code (4 atoms): 4 s on 16 vCPUs (AMD EPYC).", "HSE06 band edges of a bulk crystal in our DFT code (4 atoms): 17 s on 16 vCPUs (AMD EPYC).", "r²SCAN+rVV10 potentials and edges of a bulk crystal in our DFT code (6 atoms): 8 s on 16 vCPUs (AMD EPYC).", "HSE06 band edges of a bulk crystal in our DFT code (6 atoms): 8 s on 16 vCPUs (AMD EPYC).", "r²SCAN+rVV10 relaxation of a slab in our DFT code, 3 runs (90 to 186 atoms): 407 to 4,730 s each on 16 vCPUs (Intel Xeon).", "r²SCAN+rVV10 single point of a slab in our DFT code (186 atoms): 1,192 s on 60 vCPUs (Intel Xeon).", "r²SCAN+rVV10 single point of a slab in our DFT code, 2 runs (90 to 96 atoms): 116 to 449 s each on 16 vCPUs (AMD EPYC, Intel Xeon).", "r²SCAN+rVV10 single point of a slab in our DFT code, with no result as it stopped with an error, 2 runs: 3 s each on 16 vCPUs (Intel Xeon)."]}